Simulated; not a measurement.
{"material": "C2/m Nb₂Se(001) on I23 Bi₁₂SiO₂₀(110)", "family": "metals on semiconductors and insulators", "design": {"substrate": "Bi12SiO20", "film": "Nb2Se", "fit": 1}, "method": "One abrupt interface between two stoichiometric slabs in vacuum, at 0 K, with the film strained to the substrate. Indices are on the axes of each space group's standard setting. Each crystal was relaxed beforehand in r²SCAN+rVV10 in VASP. The learned potential PET-MAD ranked its faces and endings, and with D3 chose the arrangement, and but for magnetic metals and some other magnets set the film's thinning and inner displacements and each slab's far face, which DFT holds as they are. r²SCAN+rVV10 in our DFT code (PAW, 480 eV, dipole correction) relaxed up to 6 Å on each side of the interface, and the same atoms of each slab alone, for up to three pairs of endings. The values are those of the pair with the highest work of separation less the cost of its two cuts, which is the potential's less what the bare slabs gain in DFT. Band edges are those of the unstrained bulk crystals in HSE06, plus any spin–orbit shift, lined up by the atoms' potentials in each slab's middle, and followed to the interface along any field there. The spin–orbit shifts of Bi₁₂SiO₂₀ are HSE06's own, on that build. They're how far the whole zone's edges move, against the mean potential, when the coupling is turned on.", "check_against_measurements": {"summary": "The barriers were compared with published measurements on 249 pairs, whatever face was measured and with a pair's two barriers related by its measured gap, and were 0.45 eV off for electrons and 0.53 for holes (root mean square), with the largest misses on wide gaps. Their differences between two substrates under one metal beat predicting none, though for electrons only narrowly without the gaps of over 5 eV, but those between two metals on one substrate didn't: they were 0.44 eV off against 0.38, though 70% of those measured at 0.2 eV or more had the right sign. The works were compared with those of 62 pairs, mostly from liquid drops on ceramics or glass and then raised by 28% (the median by which the solid metals' calculated surface energies exceed their liquids' measured surface tensions), and were 0.76 J/m² too high on average, most of all on nitrides, SiC and diamond, and their differences were worse than predicting none (1.04 against 0.54 J/m²). The dipole is unchecked. Where two metals' barriers were calculated to differ by 0.65 eV or more, the measured difference was typically a third of that, so a ranking of metals is the calculation's, and may not hold in real contacts. The 25 electron barriers that were calculated at 0.6 eV or less, with 1.5 eV or more for holes, were 0.5 eV too low on average. About a fifth of the library was added after this comparison: most of its magnets, ordered alloys and semimetals, every crystal of over 24 atoms, and those with Pr, Nd or a noble gas. Eleven electron barriers with those metals, seven of them Cr's, were then 0.77 eV off, or 0.43 without Cr on BN, which was 2.2 eV too low. Three more were stopped unfinished.", "properties": {"electron barrier": {"bar": "missed, with an error in a change of substrate of 0.63 eV, against a bar of 0.40 and 1.31 for predicting no change", "least_change_taken_as_resolved": "0.65 eV"}, "hole barrier": {"bar": "missed, with an error in a change of substrate of 0.80 eV, against a bar of 0.40 and 1.71 for predicting no change", "least_change_taken_as_resolved": "0.8 eV"}}, "failed": {"a barrier's change between two metals on one substrate": "an error of 0.44 eV, against a bar of 0.40 and 0.38 for predicting no change", "work of separation": "an error in a change of 1.04 J/m², against a bar of 0.45 and 0.54 for predicting no change"}}, "known_limit": "Against measurements of liquid metals on crystals with a gap, this method's works of separation did worse than predicting no change. They are those of ideal, clean faces, and can be many times the measured ones, above all on diamond, SiC and nitrides.", "warnings": ["Only those faces of Bi₁₂SiO₂₀ that have small cells were tried, so it may have one of lower energy.", "Nothing tests how far the two crystals would react in time, or whether this interface could be grown. Other faces, endings or oxygen contents can give very different values."], "caution": "Some of these results are doubtful; see the notes after them.", "substrate": {"formula": "Bi12SiO20", "space_group": "I23", "lattice_lengths_A": [10.07, 10.07, 10.07], "face": "(110)", "cells_in_the_ending": 1, "outer_planes_before_relaxing": "Bi, O₄ at 0.9 Å, Bi₂ at 1.3 Å, O₂ at 1.9 Å (the cut goes through a plane of Bi₂, and leaves it partly filled, with Bi)", "on_the_relaxed_bare_face": "each element's outermost atom lies at a depth of 0.0 Å for Bi, 0.3 Å for O and 3.3 Å for Si", "hse06_gap_eV": 3.2, "r2scan_rvv10_gap_without_spin_orbit_coupling_eV": 2.82, "spin_orbit_coupling_included": true, "bare_ionisation_energy_eV": 6.2, "bare_electron_affinity_eV": 3.0}, "film": {"formula": "Nb2Se", "space_group": "C2/m", "lattice_lengths_A": [13.995, 3.426, 9.312], "face": "(001)", "cells_in_the_ending": 1, "outer_planes_before_relaxing": "NbSe, Se at 0.6 Å, Nb₂ at 2.3 Å, Nb at 2.6 Å", "on_the_relaxed_bare_face": "each element's outermost atom lies at a depth of 0.0 Å for Se and 0.2 Å for Nb", "note": "The lattice lengths are the unstrained crystal's, and the bare levels the strained film's.", "bare_work_function_eV": 3.64}, "fit": "3 cells of Nb₂Se(001) on 1 of Bi₁₂SiO₂₀(110), with [1-30] along [1-1-1], in 71.7 Å² and 171 atoms; the film is strained by +1.8% and −2.0% in the plane and +0.2% along its normal", "values": {"electron_barrier_eV": -0.04, "hole_barrier_eV": 3.24, "work_of_separation_J_per_m2": 0.86, "shortest_distance_across_A": 2.08, "interface_dipole_eV": 0.68}, "standard_errors": {}, "definitions": {"electron_barrier_eV": "The substrate's conduction edge less the Fermi level.", "hole_barrier_eV": "The Fermi level less the substrate's valence edge.", "work_of_separation_J_per_m2": "The energy to part the interface into two relaxed slabs, with the film still strained.", "shortest_distance_across_A": "The shortest distance between an atom of the substrate and one of the film.", "interface_dipole_eV": "How far joining raises the film's levels against the substrate's, from where a common vacuum level puts them."}, "search": ["the learned potential PET-MAD, with D3's dispersion, relaxed 32 placings, and has a work of separation of 1.08 J/m² for this one", "Bi₁₂SiO₂₀ ends, before relaxing and in one cell of its face, in Bi, O₄ at 0.9 Å, Bi₂ at 1.3 Å, O₂ at 1.9 Å (the cut goes through a plane of Bi₂, and leaves it partly filled, with Bi)", "Nb₂Se ends, before relaxing and in one cell of its face, in NbSe, Se at 0.6 Å, Nb₂ at 2.3 Å, Nb at 2.6 Å"], "other_endings": [], "bonding": "shortest distance across 2.08 Å (Nb–O, the film's atom first); contacts within 1.17 times their covalent radii and 0.7 Å of both atoms' shortest: Nb–O 5.6 per nm² at 2.08–2.41 Å, Se–Bi 5.6 per nm² at 2.93–3.09 Å", "structure": {"cell_A": [[8.721, 0.0, 0.0], [-2.907, 8.222, 0.0], [0.0, 0.0, 51.84]], "symbols": "Bi O O O O Bi Bi O O O Bi Bi Bi O Si O O O O O Bi Bi Bi O O O Bi Bi O O O O Bi Bi O O O O Bi Bi O O O Bi Bi Bi O Si O O O O O Bi Bi Bi O O O Bi Bi O O O O Bi Bi O O O O Bi Bi O O O Bi Bi Bi O Si O O O O O Bi Bi Bi O O O Bi Bi O O O O Bi Nb Se Se Nb Nb Nb Nb Nb Nb Se Se Nb Nb Se Se Nb Nb Nb Nb Nb Nb Se Se Nb Nb Se Se Nb Nb Nb Nb Nb Nb Se Se Nb Nb Se Se Nb Nb Nb Nb Nb Nb Se Se Nb Nb Se Se Nb Nb Nb Nb Nb Nb Se Se Nb Nb Se Se Nb Nb Nb Nb Nb Nb Se Se Nb", "substrate_atoms": 99, "positions_from_the_learned_potential_A": [[3.47, 3.19, 6.56], [1.59, 1.89, 6.85], [2.06, 4.57, 7.16], [1.92, 7.92, 7.24], [-1.05, 3.58, 7.38], [2.67, 0.12, 7.71], [6.58, 5.4, 7.76], [4.86, 4.26, 7.91], [3.65, 1.93, 8.35], [5.26, 7.29, 8.62], [0.71, 3.27, 8.37], [2.71, 6.47, 8.48], [5.87, 1.79, 8.85], [0.63, 5.91, 9.0], [5.8, 8.16, 9.87], [2.39, 8.22, 9.94], [6.92, 5.02, 9.84], [1.66, 0.06, 9.77], [8.1, 1.47, 9.88], [5.29, 2.65, 10.72], [-0.1, 6.06, 10.94], [5.06, 4.82, 11.01], [2.81, 2.0, 11.24], [5.4, 7.44, 11.29], [0.61, 4.08, 11.51], [2.28, 6.17, 11.76], [2.86, 8.16, 12.05], [-0.75, 2.69, 12.26], [3.64, 0.46, 12.41], [6.44, 4.75, 12.6], [3.53, 3.5, 12.65], [1.15, 1.62, 12.7], [-1.99, 7.75, 13.4], [2.15, 4.82, 13.5], [4.05, 5.73, 14.2], [7.94, 0.39, 14.25], [-0.58, 3.54, 14.3], [2.13, 7.7, 14.49], [5.69, 4.3, 14.64], [3.83, 1.31, 14.84], [2.13, 0.14, 15.16], [6.55, 6.06, 15.35], [2.36, 3.33, 15.66], [3.83, 7.39, 15.66], [-0.04, 2.27, 15.87], [-0.04, 6.02, 15.99], [6.55, 1.7, 16.15], [2.91, 4.11, 17.01], [-0.53, 4.11, 17.01], [4.05, 0.87, 17.01], [4.56, 4.11, 17.01], [2.36, 5.67, 17.01], [-0.58, 6.74, 17.87], [5.69, 1.96, 18.03], [2.15, 0.71, 18.15], [5.69, 6.07, 18.36], [2.36, 3.33, 18.36], [3.53, 8.19, 18.67], [-0.58, 2.05, 18.85], [-0.04, 4.04, 19.17], [2.15, 6.8, 19.38], [6.55, 4.57, 19.53], [3.53, 0.64, 19.72], [-2.28, 7.62, 19.77], [4.05, 5.73, 19.82], [3.83, 3.64, 20.52], [7.97, 0.71, 20.62], [1.15, 1.62, 21.32], [2.13, 4.5, 21.37], [2.33, 7.65, 21.42], [-0.78, 3.58, 21.61], [2.78, 0.19, 21.76], [6.73, 5.42, 21.97], [5.06, 4.19, 22.33], [3.63, 1.92, 22.6], [5.3, 7.48, 22.74], [0.94, 3.3, 22.76], [2.79, 6.35, 22.98], [5.73, 1.94, 23.12], [0.68, 5.81, 23.32], [5.8, 8.08, 24.15], [2.29, 8.2, 24.18], [6.89, 5.02, 24.18], [-1.28, 8.01, 24.27], [-0.41, 1.46, 24.3], [5.42, 2.53, 25.12], [-0.31, 6.13, 25.19], [5.06, 4.81, 25.42], [3.0, 1.77, 25.56], [5.05, 7.31, 25.37], [0.49, 3.88, 25.79], [2.51, 5.98, 25.92], [2.94, 8.01, 26.23], [-0.54, 2.16, 26.43], [3.63, 0.17, 26.76], [6.33, 5.28, 27.02], [3.7, 3.33, 27.08], [1.39, 1.44, 27.06], [1.87, 4.57, 27.41], [-1.19, 6.93, 45.06], [4.92, 6.72, 45.28], [-0.48, 4.37, 44.93], [8.13, 0.33, 43.26], [6.28, 5.76, 43.0], [0.43, 5.78, 42.84], [4.35, 7.13, 40.93], [-1.55, 7.19, 40.73], [-0.53, 4.38, 40.5], [8.19, 0.29, 38.92], [-0.12, 6.18, 38.52], [5.97, 5.97, 38.36], [-0.92, 6.71, 36.07], [5.17, 6.5, 35.91], [-0.23, 4.17, 35.51], [8.49, 0.08, 33.92], [6.61, 5.49, 33.7], [0.71, 5.56, 33.5], [4.7, 6.89, 31.55], [-1.23, 6.95, 31.36], [-0.2, 4.17, 31.18], [5.75, 8.18, 29.47], [0.05, 6.13, 29.15], [6.23, 5.58, 29.0], [3.66, 1.45, 45.06], [1.04, 1.24, 45.28], [1.45, 7.11, 44.93], [1.35, 3.07, 43.26], [2.4, 0.28, 43.0], [5.28, 0.3, 42.84], [0.47, 1.65, 40.93], [3.29, 1.71, 40.73], [1.41, 7.12, 40.5], [1.4, 3.03, 38.92], [4.73, 0.69, 38.52], [2.1, 0.49, 38.36], [3.93, 1.22, 36.07], [1.3, 1.02, 35.91], [1.71, 6.91, 35.51], [1.71, 2.82, 33.92], [2.73, 0.01, 33.7], [5.56, 0.07, 33.5], [0.76, 1.35, 31.6], [3.6, 1.42, 31.38], [1.77, 6.85, 31.2], [1.73, 2.75, 29.73], [5.07, 0.44, 29.27], [2.49, 0.48, 28.71], [5.59, 4.19, 45.06], [2.98, 3.98, 45.28], [6.3, 1.63, 44.93], [3.28, 5.81, 43.26], [4.34, 3.02, 43.0], [7.21, 3.04, 42.84], [2.41, 4.39, 40.93], [5.23, 4.45, 40.73], [6.25, 1.64, 40.5], [3.34, 5.77, 38.92], [6.66, 3.43, 38.52], [4.04, 3.23, 38.36], [5.86, 3.96, 36.07], [3.23, 3.76, 35.91], [6.56, 1.43, 35.51], [3.65, 5.56, 33.92], [4.67, 2.75, 33.7], [7.51, 2.82, 33.5], [2.75, 4.14, 31.63], [5.56, 4.19, 31.41], [6.61, 1.39, 31.22], [3.69, 5.54, 29.57], [6.99, 3.13, 29.22], [4.35, 2.96, 29.18]], "relaxed_positions_A": [[3.47, 3.19, 6.56], [1.59, 1.89, 6.85], [2.06, 4.57, 7.16], [1.92, 7.92, 7.24], [-1.05, 3.58, 7.38], [2.67, 0.12, 7.71], [6.58, 5.4, 7.76], [4.86, 4.26, 7.91], [3.65, 1.93, 8.35], [5.26, 7.29, 8.62], [0.71, 3.27, 8.37], [2.71, 6.47, 8.48], [5.87, 1.79, 8.85], [0.63, 5.91, 9.0], [5.8, 8.16, 9.87], [2.39, 8.22, 9.94], [6.92, 5.02, 9.84], [1.66, 0.06, 9.77], [8.1, 1.47, 9.88], [5.29, 2.65, 10.72], [-0.1, 6.06, 10.94], [5.06, 4.82, 11.01], [2.81, 2.0, 11.24], [5.4, 7.44, 11.29], [0.61, 4.08, 11.51], [2.28, 6.17, 11.76], [2.86, 8.16, 12.05], [-0.75, 2.69, 12.26], [3.64, 0.46, 12.41], [6.44, 4.75, 12.6], [3.53, 3.5, 12.65], [1.15, 1.62, 12.7], [-1.99, 7.75, 13.4], [2.15, 4.82, 13.5], [4.05, 5.73, 14.2], [7.94, 0.39, 14.25], [-0.58, 3.54, 14.3], [2.13, 7.7, 14.49], [5.69, 4.3, 14.64], [3.83, 1.31, 14.84], [2.13, 0.14, 15.16], [6.55, 6.06, 15.35], [2.36, 3.33, 15.66], [3.83, 7.39, 15.66], [-0.04, 2.27, 15.87], [-0.04, 6.02, 15.99], [6.55, 1.7, 16.15], [2.91, 4.11, 17.01], [-0.53, 4.11, 17.01], [4.05, 0.87, 17.01], [4.56, 4.11, 17.01], [2.36, 5.67, 17.01], [-0.58, 6.74, 17.87], [5.69, 1.96, 18.03], [2.15, 0.71, 18.15], [5.69, 6.07, 18.36], [2.36, 3.33, 18.36], [3.53, 8.19, 18.67], [-0.58, 2.05, 18.85], [-0.04, 4.04, 19.17], [2.15, 6.8, 19.38], [6.55, 4.57, 19.53], [3.53, 0.64, 19.72], [-2.28, 7.62, 19.77], [4.05, 5.73, 19.82], [3.83, 3.64, 20.52], [7.97, 0.71, 20.62], [1.15, 1.62, 21.32], [2.13, 4.5, 21.37], [2.33, 7.65, 21.42], [-0.78, 3.58, 21.61], [2.78, 0.19, 21.76], [6.73, 5.42, 21.97], [5.06, 4.21, 22.27], [3.64, 1.94, 22.53], [5.32, 7.52, 22.64], [0.93, 3.31, 22.78], [2.77, 6.35, 23.02], [5.74, 1.94, 23.14], [0.67, 5.81, 23.3], [5.8, 8.1, 24.08], [2.3, 8.21, 24.15], [6.88, 5.0, 24.14], [-1.27, 7.99, 24.2], [-0.4, 1.47, 24.25], [5.36, 2.53, 25.11], [-0.33, 6.13, 25.19], [5.08, 4.84, 25.44], [2.99, 1.78, 25.56], [5.03, 7.26, 25.24], [0.55, 3.84, 25.71], [2.47, 6.0, 25.82], [2.94, 8.02, 26.23], [-0.52, 2.16, 26.47], [3.66, 0.16, 26.67], [6.39, 5.36, 26.95], [3.67, 3.33, 27.05], [1.39, 1.36, 27.05], [1.87, 4.6, 27.35], [-1.2, 6.96, 45.0], [4.9, 6.75, 45.23], [-0.5, 4.4, 44.87], [8.11, 0.36, 43.21], [6.26, 5.79, 42.95], [0.42, 5.81, 42.79], [4.33, 7.16, 40.87], [-1.57, 7.22, 40.68], [-0.55, 4.41, 40.45], [8.17, 0.32, 38.87], [-0.13, 6.2, 38.46], [5.96, 6.0, 38.3], [-0.93, 6.73, 36.02], [5.16, 6.53, 35.86], [-0.24, 4.2, 35.45], [8.48, 0.1, 33.87], [6.59, 5.52, 33.64], [0.69, 5.59, 33.44], [4.67, 6.9, 31.56], [-1.23, 6.96, 31.3], [-0.18, 4.18, 31.14], [5.69, 8.23, 29.5], [0.09, 6.11, 29.11], [6.27, 5.62, 29.01], [3.64, 1.47, 45.0], [1.02, 1.27, 45.23], [1.44, 7.14, 44.87], [1.33, 3.1, 43.21], [2.39, 0.31, 42.95], [5.26, 0.33, 42.79], [0.46, 1.67, 40.87], [3.27, 1.74, 40.68], [1.39, 7.15, 40.45], [1.39, 3.06, 38.87], [4.71, 0.72, 38.46], [2.08, 0.52, 38.3], [3.91, 1.25, 36.02], [1.28, 1.05, 35.86], [1.7, 6.94, 35.45], [1.7, 2.84, 33.87], [2.72, 0.04, 33.64], [5.54, 0.1, 33.44], [0.77, 1.38, 31.59], [3.62, 1.43, 31.33], [1.77, 6.87, 31.18], [1.73, 2.76, 29.68], [5.07, 0.45, 29.21], [2.48, 0.44, 28.75], [5.58, 4.22, 45.0], [2.96, 4.01, 45.23], [6.28, 1.66, 44.87], [3.27, 5.84, 43.21], [4.32, 3.05, 42.95], [7.2, 3.07, 42.79], [2.4, 4.41, 40.87], [5.21, 4.48, 40.68], [6.24, 1.67, 40.45], [3.33, 5.8, 38.87], [6.65, 3.46, 38.46], [4.02, 3.26, 38.3], [5.85, 3.99, 36.02], [3.22, 3.79, 35.86], [6.54, 1.46, 35.45], [3.63, 5.59, 33.87], [4.66, 2.78, 33.64], [7.48, 2.86, 33.43], [2.73, 4.17, 31.57], [5.57, 4.21, 31.35], [6.64, 1.4, 31.16], [3.71, 5.55, 29.53], [6.99, 3.16, 29.13], [4.38, 2.94, 29.15]], "largest_force_eV_per_A": 0.06}, "notes_on_the_results": {"warnings": ["Bi₁₂SiO₂₀'s bare levels, and so the dipole, are those of its partly filled plane, and may be far from a real surface's. So may the line-up, where the crystals hardly bond.", "A negative barrier's size isn't reliable, since the edges were corrected after the charge had settled, and the k-mesh misses the band's extremum. It means that there is little or no barrier, and that the other is about the gap.", "The comparison with measurements had no search of the whole zone, and took every spin–orbit shift from r²SCAN, so it doesn't test how the edges of Bi₁₂SiO₂₀ are found here."]}, "run_times": ["structure search with the learned potential PET-MAD and D3 (171 atoms): 383 s on 16 vCPUs (AMD EPYC).", "r²SCAN+rVV10 potentials and edges of a bulk crystal in our DFT code (33 atoms): 11 s on 16 vCPUs (AMD EPYC).", "HSE06 band edges of a bulk crystal in our DFT code (33 atoms): 18 s on 60 vCPUs (AMD EPYC).", "r²SCAN+rVV10 relaxation of a slab in our DFT code, 3 runs (72 to 171 atoms): 132 to 1,050 s each on 16 vCPUs (Intel Xeon).", "r²SCAN+rVV10 single point of a slab in our DFT code (171 atoms): 413 s on 60 vCPUs (Intel Xeon).", "r²SCAN+rVV10 single point of a slab in our DFT code, 2 runs (72 to 99 atoms): 194 to 237 s each on 16 vCPUs (Intel Xeon).", "HSE06 band edges of Bi₁₂SiO₂₀, at listed points and over the zone, in our DFT code (33 atoms): 38 s on 16 vCPUs (AMD EPYC).", "HSE06 band edges of Bi₁₂SiO₂₀ over the zone, without and with spin–orbit coupling, each started from r²SCAN, in our DFT code (33 atoms): 369 s on 16 vCPUs (Intel Xeon)."]}